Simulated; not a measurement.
{"material": "P-6m2 InSe(0001) on Fm-3m RbBr(100)", "family": "junctions of semiconductors and insulators", "design": {"substrate": "RbBr", "film": "InSe P-6m2", "fit": 1}, "method": "One abrupt interface between two stoichiometric slabs in vacuum, at 0 K, with the film strained to the substrate. Indices are on the axes of each space group's standard setting. Each crystal was relaxed beforehand in r²SCAN+rVV10 in VASP. The learned potential PET-MAD ranked its faces and endings, and with D3 chose the arrangement, and but for magnetic metals and some other magnets set the film's thinning and inner displacements and each slab's far face, which DFT holds as they are. r²SCAN+rVV10 in our DFT code (PAW, 480 eV, dipole correction) relaxed up to 6 Å on each side of the interface, and the same atoms of each slab alone, for up to three pairs of endings. The values are those of the pair with the highest work of separation less the cost of its two cuts, which is the potential's less what the bare slabs gain in DFT. Band edges are those of the unstrained bulk crystals in HSE06, plus any spin–orbit shift from r²SCAN in VASP, lined up by the atoms' potentials in each slab's middle, and followed to the interface along any field there.", "check_against_measurements": {"summary": "The valence offsets were compared with published measurements on 103 pairs, whatever face was measured, and the conduction offsets on 40, many of them derived from measured gaps. They were 0.91 and 0.93 eV off (root mean square). Half of the valence offsets were within 0.38 eV, but 19 missed by over 1 eV, and the worst by 3.9 eV. Sorted afterwards, those with a face that is said to be made neutral by a partly filled plane, or with a warning of a field, did no better than predicting no change, and those with a gap of over 6 eV were about 1.2 eV off. The work and the dipole are unchecked. About a fifth of the library was added after this comparison: most of its magnets, ordered alloys and semimetals, every crystal of over 24 atoms, and those with Pr, Nd or a noble gas.", "properties": {"valence offset": {"bar": "missed, with a mean error in a change of 0.92 eV, against a bar of 0.35 and 1.76 for predicting no change", "least_change_taken_as_resolved": "0.95 eV"}, "conduction offset": {"bar": "missed, with a mean error in a change of 0.70 eV, against a bar of 0.35 and 1.42 for predicting no change", "least_change_taken_as_resolved": "0.95 eV"}}}, "known_limit": "Our DFT code often warns that a k-mesh, which is shifted off Γ, lacks the crystal's symmetry. For 107 bulk crystals with that warning, the HSE06 gaps were within 0.1 eV of VASP's. Its effect on the slabs is untested.", "warnings": ["Nothing tests how far the two crystals would react in time, or whether this interface could be grown. Other faces, endings or oxygen contents can give very different values."], "substrate": {"formula": "RbBr", "space_group": "Fm-3m", "lattice_lengths_A": [6.857, 6.857, 6.857], "face": "(100)", "cells_in_the_ending": 1, "outer_planes_before_relaxing": "RbBr, RbBr at 3.4 Å", "on_the_relaxed_bare_face": "each element's outermost atom lies at a depth of 0.0 Å for Br and 0.0 Å for Rb", "hse06_gap_eV": 5.36, "r2scan_rvv10_gap_without_spin_orbit_coupling_eV": 4.85, "spin_orbit_coupling_included": true, "bare_ionisation_energy_eV": 6.38, "bare_electron_affinity_eV": 1.02}, "film": {"formula": "InSe", "space_group": "P-6m2", "lattice_lengths_A": [4.026, 4.026, 16.891], "face": "(0001)", "cells_in_the_ending": 1, "outer_planes_before_relaxing": "Se, In at 1.3 Å", "on_the_relaxed_bare_face": "each element's outermost atom lies at a depth of 0.0 Å for Se and 1.3 Å for In", "note": "The lattice lengths are the unstrained crystal's, and the bare levels the strained film's.", "hse06_gap_eV": 1.1, "r2scan_rvv10_gap_without_spin_orbit_coupling_eV": 0.79, "spin_orbit_coupling_included": true, "bare_ionisation_energy_eV": 5.66, "bare_electron_affinity_eV": 4.56}, "fit": "5 cells of InSe(0001) on 3 of RbBr(100), with [10-10] along [001], in 70.5 Å² and 116 atoms; the film is strained by +2.2% and −1.7% in the plane and −0.1% along its normal", "values": {"valence_offset_eV": 0.95, "conduction_offset_eV": -3.31, "work_of_separation_J_per_m2": 0.2, "shortest_distance_across_A": 3.72, "interface_dipole_eV": 0.23, "alignment": "straddling (type I), with the lower conduction edge in InSe and the higher valence edge in InSe"}, "standard_errors": {}, "definitions": {"valence_offset_eV": "The film's valence edge less the substrate's.", "conduction_offset_eV": "The film's conduction edge less the substrate's.", "work_of_separation_J_per_m2": "The energy to part the interface into two relaxed slabs, with the film still strained.", "shortest_distance_across_A": "The shortest distance between an atom of the substrate and one of the film.", "interface_dipole_eV": "How far joining raises the film's levels against the substrate's, from where a common vacuum level puts them."}, "search": ["the learned potential PET-MAD, with D3's dispersion, relaxed 32 placings, and has a work of separation of 0.24 J/m² for this one", "RbBr ends, before relaxing and in one cell of its face, in RbBr, RbBr at 3.4 Å", "InSe ends, before relaxing and in one cell of its face, in Se, In at 1.3 Å"], "other_endings": [], "bonding": "shortest distance across 3.72 Å (Se–Rb, the film's atom first); contacts within 1.17 times their covalent radii and 0.7 Å of both atoms' shortest: Se–Rb 7.1 per nm² at 3.72–3.97 Å", "structure": {"cell_A": [[4.848, 4.848, 0.0], [-9.697, 4.848, 0.0], [0.0, 0.0, 64.8]], "symbols": "Rb Br Rb Br Rb Br Rb Br Rb Br Rb Br Rb Br Rb Br Rb Br Rb Br Rb Br Rb Br Rb Br Rb Br Rb Br Rb Br Rb Br Rb Br Se In In Se Se In In Se Se In In Se Se In In Se Se In In Se Se In In Se Se In In Se Se In In Se Se In In Se Se In In Se Se In In Se Se In In Se Se In In Se Se In In Se Se In In Se Se In In Se Se In In Se Se In In Se Se In In Se Se In In Se", "substrate_atoms": 36, "positions_from_the_learned_potential_A": [[-2.42, 7.27, 6.86], [-4.85, 4.85, 6.86], [-4.84, 4.86, 10.27], [-2.43, 7.27, 10.28], [-2.42, 7.27, 13.71], [-4.85, 4.85, 13.71], [-4.85, 4.85, 17.14], [-2.42, 7.27, 17.14], [-2.42, 7.29, 20.58], [-4.85, 4.87, 20.56], [-4.86, 4.88, 24.07], [-2.43, 7.29, 23.92], [2.42, 2.42, 6.86], [4.85, 4.85, 6.86], [-9.69, 4.86, 10.27], [2.42, 2.42, 10.28], [2.42, 2.42, 13.71], [0.0, 0.0, 13.71], [0.0, 0.0, 17.14], [-7.27, 7.27, 17.14], [2.44, 2.45, 20.58], [0.01, 0.02, 20.56], [0.01, 0.02, 24.06], [2.41, 2.45, 23.92], [-2.42, 2.42, 6.86], [-0.0, 4.85, 6.86], [0.01, 4.86, 10.27], [-2.43, 2.42, 10.28], [-2.42, 2.42, 13.71], [0.0, 4.85, 13.71], [0.0, 4.85, 17.14], [-2.42, 2.42, 17.14], [-2.42, 2.44, 20.58], [0.0, 4.87, 20.55], [-0.01, 4.86, 24.03], [-2.41, 2.47, 23.92], [-1.09, 6.79, 57.94], [-4.3, 3.57, 56.68], [-4.31, 3.58, 53.89], [-1.1, 6.79, 52.63], [-6.61, 4.18, 49.5], [-1.09, 6.79, 48.24], [-1.09, 6.8, 45.45], [-6.61, 4.19, 44.19], [-1.1, 6.78, 41.06], [-4.31, 3.57, 39.8], [-4.31, 3.58, 37.01], [-1.1, 6.79, 35.75], [-6.61, 4.18, 32.62], [-1.09, 6.79, 31.36], [-1.11, 6.78, 28.56], [-6.6, 4.2, 27.3], [-8.85, 4.85, 57.94], [-7.21, 6.48, 56.68], [-7.22, 6.49, 53.89], [-8.86, 4.85, 52.63], [0.18, 2.25, 49.5], [-8.85, 4.85, 48.24], [-8.85, 4.86, 45.45], [0.18, 2.25, 44.19], [-8.86, 4.84, 41.06], [-7.22, 6.48, 39.8], [-7.22, 6.49, 37.01], [-8.86, 4.85, 35.75], [0.18, 2.25, 32.62], [-8.85, 4.86, 31.37], [-8.84, 4.86, 28.59], [0.18, 2.23, 27.27], [-4.97, 5.82, 57.94], [-3.33, 7.45, 56.68], [-3.34, 7.46, 53.89], [-4.98, 5.82, 52.63], [-5.64, 8.06, 49.5], [-4.97, 5.82, 48.24], [-4.97, 5.83, 45.45], [-5.64, 8.07, 44.19], [-4.98, 5.81, 41.06], [-3.34, 7.45, 39.8], [-3.34, 7.46, 37.01], [-4.98, 5.82, 35.75], [-5.64, 8.06, 32.62], [-4.97, 5.83, 31.37], [-4.95, 5.82, 28.58], [-5.61, 8.06, 27.31], [-2.06, 2.91, 57.94], [-0.42, 4.54, 56.68], [-0.43, 4.55, 53.89], [-2.07, 2.91, 52.63], [-2.73, 5.15, 49.5], [-2.06, 2.91, 48.24], [-2.06, 2.92, 45.45], [-2.73, 5.16, 44.19], [-2.07, 2.91, 41.06], [-0.43, 4.54, 39.8], [-0.43, 4.55, 37.01], [-2.07, 2.91, 35.75], [-2.73, 5.15, 32.62], [-2.06, 2.92, 31.35], [-2.06, 2.9, 28.55], [-2.73, 5.14, 27.28], [1.81, 3.88, 57.94], [3.45, 5.51, 56.68], [3.45, 5.52, 53.89], [1.81, 3.88, 52.63], [1.15, 6.12, 49.5], [1.82, 3.88, 48.24], [1.82, 3.89, 45.45], [1.15, 6.13, 44.19], [1.81, 3.87, 41.06], [3.45, 5.51, 39.8], [3.45, 5.52, 37.01], [1.81, 3.88, 35.75], [1.15, 6.12, 32.62], [1.82, 3.88, 31.36], [1.82, 3.85, 28.56], [1.13, 6.09, 27.31]], "relaxed_positions_A": [[-2.42, 7.27, 6.86], [-4.85, 4.85, 6.86], [-4.84, 4.86, 10.27], [-2.43, 7.27, 10.28], [-2.42, 7.27, 13.71], [-4.85, 4.85, 13.71], [-4.85, 4.85, 17.14], [-2.42, 7.27, 17.14], [-2.42, 7.29, 20.57], [-4.85, 4.86, 20.57], [-4.85, 4.87, 23.99], [-2.43, 7.28, 23.98], [2.42, 2.42, 6.86], [4.85, 4.85, 6.86], [-9.69, 4.86, 10.27], [2.42, 2.42, 10.28], [2.42, 2.42, 13.71], [0.0, 0.0, 13.71], [0.0, 0.0, 17.14], [-7.27, 7.27, 17.14], [2.43, 2.44, 20.57], [0.0, 0.01, 20.57], [-0.0, 0.02, 23.99], [2.41, 2.43, 23.98], [-2.42, 2.42, 6.86], [-0.0, 4.85, 6.86], [0.01, 4.86, 10.27], [-2.43, 2.42, 10.28], [-2.42, 2.42, 13.71], [0.0, 4.85, 13.71], [0.0, 4.85, 17.14], [-2.42, 2.42, 17.14], [-2.42, 2.44, 20.57], [0.01, 4.87, 20.57], [0.0, 4.87, 23.97], [-2.4, 2.47, 23.97], [-1.09, 6.78, 57.92], [-4.3, 3.57, 56.65], [-4.31, 3.57, 53.87], [-1.1, 6.78, 52.6], [-6.61, 4.18, 49.48], [-1.09, 6.79, 48.21], [-1.09, 6.79, 45.43], [-6.6, 4.18, 44.16], [-1.1, 6.78, 41.03], [-4.31, 3.57, 39.77], [-4.31, 3.57, 36.98], [-1.1, 6.78, 35.72], [-6.61, 4.18, 32.59], [-1.09, 6.79, 31.33], [-1.11, 6.79, 28.54], [-6.6, 4.2, 27.3], [-8.85, 4.84, 57.92], [-7.21, 6.48, 56.65], [-7.22, 6.48, 53.87], [-8.85, 4.84, 52.6], [0.18, 2.24, 49.48], [-8.84, 4.85, 48.21], [-8.84, 4.85, 45.43], [0.18, 2.24, 44.16], [-8.86, 4.84, 41.03], [-7.22, 6.48, 39.77], [-7.22, 6.48, 36.98], [-8.85, 4.84, 35.72], [0.18, 2.24, 32.59], [-8.84, 4.85, 31.35], [-8.84, 4.86, 28.57], [0.17, 2.23, 27.27], [-4.97, 5.81, 57.92], [-3.33, 7.45, 56.65], [-3.34, 7.45, 53.87], [-4.98, 5.81, 52.6], [-5.64, 8.06, 49.48], [-4.97, 5.82, 48.21], [-4.97, 5.82, 45.43], [-5.63, 8.06, 44.16], [-4.98, 5.81, 41.03], [-3.34, 7.45, 39.77], [-3.34, 7.45, 36.98], [-4.98, 5.81, 35.72], [-5.64, 8.06, 32.59], [-4.96, 5.82, 31.35], [-4.96, 5.82, 28.57], [-5.62, 8.07, 27.3], [-2.06, 2.9, 57.92], [-0.42, 4.54, 56.65], [-0.43, 4.54, 53.87], [-2.07, 2.9, 52.6], [-2.73, 5.15, 49.48], [-2.06, 2.91, 48.21], [-2.06, 2.91, 45.43], [-2.72, 5.15, 44.16], [-2.07, 2.9, 41.03], [-0.43, 4.54, 39.77], [-0.43, 4.54, 36.98], [-2.07, 2.9, 35.72], [-2.73, 5.15, 32.59], [-2.06, 2.91, 31.33], [-2.06, 2.9, 28.53], [-2.73, 5.14, 27.28], [1.82, 3.87, 57.92], [3.46, 5.51, 56.65], [3.45, 5.51, 53.87], [1.81, 3.87, 52.6], [1.15, 6.12, 49.48], [1.82, 3.88, 48.21], [1.82, 3.88, 45.43], [1.15, 6.12, 44.16], [1.81, 3.87, 41.03], [3.45, 5.51, 39.77], [3.45, 5.51, 36.98], [1.81, 3.87, 35.72], [1.15, 6.12, 32.59], [1.82, 3.88, 31.34], [1.82, 3.86, 28.55], [1.13, 6.1, 27.3]], "largest_force_eV_per_A": 0.012}, "run_times": ["structure search with the learned potential PET-MAD and D3 (116 atoms): 142 s on 16 vCPUs (AMD EPYC).", "r²SCAN+rVV10 potentials and edges of a bulk crystal in our DFT code, 2 runs (2 to 8 atoms): 4 to 7 s each on 16 vCPUs (AMD EPYC).", "HSE06 band edges of a bulk crystal in our DFT code, 2 runs (2 to 8 atoms): 5 to 10 s each on 16 vCPUs (AMD EPYC).", "r²SCAN+rVV10 relaxation of a slab in our DFT code, 3 runs (36 to 116 atoms): 33 to 555 s each on 16 vCPUs (AMD EPYC, Intel Xeon).", "r²SCAN+rVV10 single point of a slab in our DFT code, 3 runs (36 to 116 atoms): 24 to 174 s each on 16 vCPUs (AMD EPYC, Intel Xeon)."]}